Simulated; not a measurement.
{"formula": "Sc3Sb2Te", "space_group": "P6_3/mmc", "property": "orbital make-up of the electronic states", "method": {"name": "r²SCAN+rVV10, with Löwdin's projections of the states", "program": "our DFT code", "known_error": "In our tests on 61 crystals, our DFT code and VASP agreed within 0.05 eV on a centre and 1 point on a share nine times in ten, but another choice of orbitals often changes a share by 10 to 60% of itself, and typically moves a centre by 0.1 eV, or by 0.3 for an early metal's d and 0.7 for a metal's p."}, "notes": ["Our DFT code projects the states on free atoms' orbitals, made orthogonal by Löwdin's method, and our own script averages over energy, so counts and shares are approximate.", "A shell's centre is the mean energy of the middle 80% of its filled states, over all its element's atoms, and its marks are the means around their 10% and 90% points. Its count includes its share of the bonds, so a formally empty shell has one too.", "Energies are from the Fermi level, and states are counted down to −17 eV. A shell may have gaps between its marks, so its centre is a mean and needn't be a level. Weight in a distant band can pull a mark far out, and the centre too.", "Densities of states are of both spins, and are converged to about 5%, except beside narrow peaks and in dips. Those at the Fermi level are averaged over about 0.1 eV, so beside a steep edge they take in its tail.", "The rest of the states lies in shells that aren't named, such as most elements' outer s, or in no orbital, as between the atoms. Most metals' empty p shells aren't projected on, so their neighbours' counts and shares take in part of that weight.", "The d shell of Sc is wide enough to take in part of the neighbours' states, so its weight in the filled states and at the Fermi level can be too high.", "These states are calculated without spin–orbit coupling, which would split Sb 5p and Te 5p."], "structure": {"cell": {"a": 4.152, "c": 20.275}, "sites": [["Sc", "2a", 0, 0, 0], ["Sc", "4f", "1/3", "2/3", 0.16], ["Sb", "4f", "1/3", "2/3", 0.5824], ["Te", "2b", 0, 0, 0.25]], "relaxed_in": "r²SCAN+rVV10", "starting_structure": "a guess, made by putting other elements into another crystal's structure, and relaxing or resizing it with learned potentials"}, "values": {"filled_shells": {"Sc 3d": {"electrons_per_atom": 1.9, "centre_eV": -2.65, "lower_mark_eV": -6.7, "upper_mark_eV": -0.4}, "Sb 5s": {"electrons_per_atom": 1.6, "centre_eV": -9.86, "lower_mark_eV": -10.5, "upper_mark_eV": -8.7}, "Sb 5p": {"electrons_per_atom": 4.0, "centre_eV": -2.98, "lower_mark_eV": -4.7, "upper_mark_eV": -1.8}, "Te 5s": {"electrons_per_atom": 1.7, "centre_eV": -12.45, "lower_mark_eV": -12.9, "upper_mark_eV": -11.5}, "Te 5p": {"electrons_per_atom": 4.7, "centre_eV": -4.11, "lower_mark_eV": -5.4, "upper_mark_eV": -2.7}}, "states_at_the_fermi_level_per_eV_per_atom": 0.37, "mean_states_per_eV_per_atom_in_ranges_from_the_fermi_level": {"−1.5 to 0 eV": 0.18, "−0.3 to 0 eV": 0.29, "0 to 0.3 eV": 0.48, "0 to 1.5 eV": 1.05}, "shares_at_the_fermi_level_percent": {"Sc 3d": 88, "Sb 5p": 4, "Te 5p": 2, "the rest": 6}, "states_at_the_fermi_level_per_eV_per_atom_of_its_element": {"Sc 3d": 0.65, "Sb 5s": 0.001, "Sb 5p": 0.045, "Te 5s": 0.003, "Te 5p": 0.037}}, "ground_state": {"method": "r²SCAN+rVV10", "program": "our DFT code", "energy_above_hull_meV_per_atom": 0, "magnetic_order": "none"}, "notes_on_the_results": {"notes": ["Within 1.5 eV of the Fermi level the density of states, per eV and atom and averaged over about 0.1 eV, is highest (2.51) at the upper end of that range. Within 1.5 eV of the Fermi level it is lowest (0.079) at −0.95 eV.", "The remaining notes are on the crystal's structure and ground state.", "An estimate puts this formula's other structure higher. It rests on a stored DFT result in VASP's r²SCAN, shifted by a fit to the scale of our DFT code's r²SCAN+rVV10. Only the shift depends on a structure that a learned potential relaxed."]}, "run_times": {"this_property": ["Our DFT code, r²SCAN+rVV10 single point with density of states (12 atoms, 300 k-points, 1,296-point k-mesh for the density of states): 25 s on 16 vCPUs (AMD EPYC)."]}}